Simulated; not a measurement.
{"series": "Local modes of N_O–Si_In in bixbyite In₂O₃, by charge", "what_changes": "the charge", "about": "These values are gathered from the members' own records, and the series may have further members that aren't given here. A pair of members is compared in the methods that have both. The methods disagree on it if two put it in opposite orders, each by more than any stated margin, and it's otherwise too close to tell if one is within that margin. Signs are counted likewise. A percentage is null where the mean size is within the margin. Agreement between methods doesn't show that they're right.", "quantities": [{"quantity": "the harmonic wavenumber of the highest local vibrational mode of the defect's light atoms and their neighbours, in cm⁻¹", "methods_and_checks": ["Plane-wave PAW DFT in VASP, by finite displacements, in cells of 64 to 224 sites. Each method relaxes the defect itself, on one fixed lattice. A mode counts as local only outside the host's phonon bands, so a defect with none may still vibrate faster than one whose mode lies in a gap between them. Another method's value is for the mode that is highest in r²SCAN, though it may not be that method's own highest. It's r²SCAN's value times their ratio, which may be from a smaller cell or fewer k-points. A small v is a vacancy. For modes of heavier atoms, r²SCAN passed a check against 45 measured lines in semiconductors, with none in an oxide. It found no mode for one. Its harmonic values of the rest were 2.0% off on average and 9% at worst, and its changes between defects in one host were 8% off, with the right sign in 269 of the 270 that were over 3%. HSE06 was about 2% off, and PBEsol and RPBE 3 to 4% too low."], "members": [{"member": "0", "note": "In r²SCAN it lies 40% above the host's phonon bands. The light atom with the largest share is N (76%), which is nearest to Si at 1.72 Å and In at 2.20 Å. Its form may be metastable in r²SCAN.", "r²SCAN": 878.0, "HSE06": 877.0, "PBEsol": 842.0, "RPBE": 869.0}, {"member": "+3", "note": "In r²SCAN it lies 71% above the host's phonon bands. The light atom with the largest share is N (54%), which is nearest to O at 1.37 Å and Si at 1.78 Å.", "r²SCAN": 1073.0, "HSE06": 1156.0, "PBEsol": 1092.0, "RPBE": 1062.0}, {"member": "+4", "note": "In r²SCAN it lies 58% above the host's phonon bands. The light atom with the largest share is N (63%), which is nearest to O at 1.44 Å and O at 1.49 Å.", "r²SCAN": 992.0, "HSE06": 1054.0, "PBEsol": 982.0, "RPBE": 962.0}], "agreement": {"margin": 10.0, "all methods": {"on_each_member's_sign": {"agree": 3, "disagree": 0}, "on_each_pair's_order": {"agree": 3, "disagree": 0}}, "HSE06 against r²SCAN": {"on_each_member's_sign": {"agree": 3, "disagree": 0}, "on_each_pair's_order": {"agree": 3, "disagree": 0}, "mean_difference": 48.0, "mean_absolute_difference_as_percent_of_the_mean_size": 5.0, "mean_absolute_difference_in_changes_between_members_as_percent_of_their_mean_size": 43.1}, "PBEsol against r²SCAN": {"on_each_member's_sign": {"agree": 3, "disagree": 0}, "on_each_pair's_order": {"agree": 3, "disagree": 0}, "mean_difference": -9.0, "mean_absolute_difference_as_percent_of_the_mean_size": 2.2, "mean_absolute_difference_in_changes_between_members_as_percent_of_their_mean_size": 28.2}, "RPBE against r²SCAN": {"on_each_member's_sign": {"agree": 3, "disagree": 0}, "on_each_pair's_order": {"agree": 3, "disagree": 0}, "mean_difference": -16.7, "mean_absolute_difference_as_percent_of_the_mean_size": 1.7, "mean_absolute_difference_in_changes_between_members_as_percent_of_their_mean_size": 10.8}}}]}